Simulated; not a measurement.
{"series": "The wires of NbP (TaAs type) along [110]", "what_changes": "the diameter, and with it the cross-section's shape and any surplus element", "about": "These values are gathered from the members' own records, and the series may have further members that aren't given here. A pair of members is compared in the methods that have both. The methods disagree on it if two put it in opposite orders, each by more than any stated margin, and it's otherwise too close to tell if one is within that margin. Signs are counted likewise. A percentage is null where the mean size is within the margin. Agreement between methods doesn't show that they're right.", "quantities": [{"quantity": "the ballistic conductance per area along [110], in 1/(fΩ m²)", "methods_and_checks": [{"for": ["0.42 nm, of Nb2P2", "0.78 nm, of Nb7P7", "1.58 nm, of Nb29P29"], "about": "Plane-wave DFT in VASP, for perfect, free-standing cuts through the crystal, relaxed in r²SCAN in their shortest repeat, and scaled to each other method's lattice. Sizes are nominal. The ballistic conductance counts the open channels at 300 K, and isn't a resistivity. It hasn't been checked against measurements."}, {"for": ["0.66 nm, of Nb5P5", "0.93 nm, of Nb10P10", "1.25 nm, of Nb18P18"], "about": "Plane-wave DFT in VASP, for perfect, free-standing cuts through the crystal, relaxed in r²SCAN in their shortest repeat, and scaled to each other method's lattice. PBEsol+SOC has spin–orbit coupling. Sizes are nominal. The ballistic conductance counts the open channels at 300 K, and isn't a resistivity. It hasn't been checked against measurements."}], "members": [{"member": "0.42 nm, of Nb2P2", "note": "The density hadn't fully settled in the relaxation's last step, so the structure and the moments that are listed with it are less sure. It has moments in r²SCAN, unlike the bulk in these runs. r²SCAN tends to overestimate a metal's moments, so they may be too large or spurious.", "r²SCAN": 0.856, "PBEsol": 1.07, "RPBE": 0.946}, {"member": "0.66 nm, of Nb5P5", "note": "An atom moved by 1.0 Å from the ideal cut, so this has partly rebuilt itself, and may no longer have the named faces or the crystal's packing.", "r²SCAN": 0.798, "PBEsol": 0.773, "RPBE": 0.772, "PBEsol+SOC": 0.773}, {"member": "0.78 nm, of Nb7P7", "note": "It has moments in r²SCAN, unlike the bulk in these runs. r²SCAN tends to overestimate a metal's moments, so they may be too large or spurious.", "r²SCAN": 0.451, "PBEsol": 0.574, "RPBE": 0.503}, {"member": "0.93 nm, of Nb10P10", "note": "An atom moved by 0.9 Å from the ideal cut, so this has partly rebuilt itself, and may no longer have the named faces or the crystal's packing. It has moments in r²SCAN, unlike the bulk in these runs. r²SCAN tends to overestimate a metal's moments, so they may be too large or spurious. The methods differ by over half on the largest moment, which is part of their spread. In r²SCAN two starts ended in different states of the spins, and this is the lowest that we found.", "r²SCAN": 0.494, "PBEsol": 0.544, "RPBE": 0.548, "PBEsol+SOC": 0.516}, {"member": "1.25 nm, of Nb18P18", "note": "An atom moved by 1.8 Å from the ideal cut, so this has partly rebuilt itself, and may no longer have the named faces or the crystal's packing. It has moments in r²SCAN, unlike the bulk in these runs. r²SCAN tends to overestimate a metal's moments, so they may be too large or spurious. The methods differ by over half on the largest moment, which is part of their spread. Its moments gain only 15 meV, on few k-points, and weren't checked on denser ones, which removed some such gains in other wires.", "r²SCAN": 0.142, "PBEsol": 0.16, "RPBE": 0.14, "PBEsol+SOC": 0.161}, {"member": "1.58 nm, of Nb29P29", "note": "An atom moved by 0.9 Å from the ideal cut, so this has partly rebuilt itself, and may no longer have the named faces or the crystal's packing. It has moments in r²SCAN, unlike the bulk in these runs. r²SCAN tends to overestimate a metal's moments, so they may be too large or spurious. The methods differ by over half on the largest moment, which is part of their spread.", "r²SCAN": 0.158, "PBEsol": 0.219, "RPBE": 0.203}], "agreement": {"margin": 0.002, "all methods": {"on_each_member's_sign": {"agree": 6, "disagree": 0}, "on_each_pair's_order": {"agree": 14, "disagree": 1}}, "PBEsol against r²SCAN": {"on_each_member's_sign": {"agree": 6, "disagree": 0}, "on_each_pair's_order": {"agree": 14, "disagree": 1}, "mean_difference": 0.0735, "mean_absolute_difference_as_percent_of_the_mean_size": 16.9, "mean_absolute_difference_in_changes_between_members_as_percent_of_their_mean_size": 27.5}, "RPBE against r²SCAN": {"on_each_member's_sign": {"agree": 6, "disagree": 0}, "on_each_pair's_order": {"agree": 15, "disagree": 0}, "mean_difference": 0.0355, "mean_absolute_difference_as_percent_of_the_mean_size": 9.3, "mean_absolute_difference_in_changes_between_members_as_percent_of_their_mean_size": 13.6}, "PBEsol+SOC against r²SCAN": {"on_each_member's_sign": {"agree": 3, "disagree": 0}, "on_each_pair's_order": {"agree": 3, "disagree": 0}, "mean_difference": 0.00533, "mean_absolute_difference_as_percent_of_the_mean_size": 4.6, "mean_absolute_difference_in_changes_between_members_as_percent_of_their_mean_size": 7.2}}}, {"quantity": "the excess energy over the bulk and any surplus element, for the nominal surface, in J/m²", "methods_and_checks": [{"for": ["0.42 nm, of Nb2P2", "0.78 nm, of Nb7P7", "1.58 nm, of Nb29P29"], "about": "Plane-wave DFT in VASP, for perfect, free-standing cuts through the crystal, relaxed in r²SCAN in their shortest repeat, and scaled to each other method's lattice. Sizes are nominal. The ballistic conductance counts the open channels at 300 K, and isn't a resistivity. It hasn't been checked against measurements."}, {"for": ["0.66 nm, of Nb5P5", "0.93 nm, of Nb10P10", "1.25 nm, of Nb18P18"], "about": "Plane-wave DFT in VASP, for perfect, free-standing cuts through the crystal, relaxed in r²SCAN in their shortest repeat, and scaled to each other method's lattice. PBEsol+SOC has spin–orbit coupling. Sizes are nominal. The ballistic conductance counts the open channels at 300 K, and isn't a resistivity. It hasn't been checked against measurements."}], "members": [{"member": "0.42 nm, of Nb2P2", "note": "The density hadn't fully settled in the relaxation's last step, so the structure and the moments that are listed with it are less sure. It has moments in r²SCAN, unlike the bulk in these runs. r²SCAN tends to overestimate a metal's moments, so they may be too large or spurious.", "r²SCAN": 1.93, "PBEsol": 2.26, "RPBE": 1.7}, {"member": "0.66 nm, of Nb5P5", "note": "An atom moved by 1.0 Å from the ideal cut, so this has partly rebuilt itself, and may no longer have the named faces or the crystal's packing.", "r²SCAN": 1.56, "PBEsol": 1.81, "RPBE": 1.3}, {"member": "0.78 nm, of Nb7P7", "note": "It has moments in r²SCAN, unlike the bulk in these runs. r²SCAN tends to overestimate a metal's moments, so they may be too large or spurious.", "r²SCAN": 2.18, "PBEsol": 2.38, "RPBE": 1.87}, {"member": "0.93 nm, of Nb10P10", "note": "An atom moved by 0.9 Å from the ideal cut, so this has partly rebuilt itself, and may no longer have the named faces or the crystal's packing. It has moments in r²SCAN, unlike the bulk in these runs. r²SCAN tends to overestimate a metal's moments, so they may be too large or spurious. The methods differ by over half on the largest moment, which is part of their spread. In r²SCAN two starts ended in different states of the spins, and this is the lowest that we found.", "r²SCAN": 2.19, "PBEsol": 2.39, "RPBE": 1.89}, {"member": "1.25 nm, of Nb18P18", "note": "An atom moved by 1.8 Å from the ideal cut, so this has partly rebuilt itself, and may no longer have the named faces or the crystal's packing. It has moments in r²SCAN, unlike the bulk in these runs. r²SCAN tends to overestimate a metal's moments, so they may be too large or spurious. The methods differ by over half on the largest moment, which is part of their spread. Its moments gain only 15 meV, on few k-points, and weren't checked on denser ones, which removed some such gains in other wires.", "r²SCAN": 2.12, "PBEsol": 2.31, "RPBE": 1.82}, {"member": "1.58 nm, of Nb29P29", "note": "An atom moved by 0.9 Å from the ideal cut, so this has partly rebuilt itself, and may no longer have the named faces or the crystal's packing. It has moments in r²SCAN, unlike the bulk in these runs. r²SCAN tends to overestimate a metal's moments, so they may be too large or spurious. The methods differ by over half on the largest moment, which is part of their spread.", "r²SCAN": 2.24, "PBEsol": 2.45, "RPBE": 1.94}], "agreement": {"margin": 0.03, "all methods": {"on_each_member's_sign": {"agree": 6, "disagree": 0}, "on_each_pair's_order": {"agree": 14, "disagree": 0, "too_close_to_tell": 1}}, "PBEsol against r²SCAN": {"on_each_member's_sign": {"agree": 6, "disagree": 0}, "on_each_pair's_order": {"agree": 14, "disagree": 0, "too_close_to_tell": 1}, "mean_difference": 0.23, "mean_absolute_difference_as_percent_of_the_mean_size": 11.3, "mean_absolute_difference_in_changes_between_members_as_percent_of_their_mean_size": 20.3}, "RPBE against r²SCAN": {"on_each_member's_sign": {"agree": 6, "disagree": 0}, "on_each_pair's_order": {"agree": 14, "disagree": 0, "too_close_to_tell": 1}, "mean_difference": -0.283, "mean_absolute_difference_as_percent_of_the_mean_size": 13.9, "mean_absolute_difference_in_changes_between_members_as_percent_of_their_mean_size": 12.3}}}]}